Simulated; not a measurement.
{"formula": "RaSr2OsO6(O2)", "space_group": "P2/m", "property": "orbital make-up of the electronic states", "method": {"name": "r²SCAN, with Löwdin's projections of the states", "program": "our DFT code", "known_error": "In our tests on 61 crystals, our DFT code and VASP agreed within 0.05 eV on a centre and 1 point on a share nine times in ten, but another choice of orbitals often changes a share by 10 to 60% of itself, and typically moves a centre by 0.1 eV, or by 0.3 for an early metal's d and 0.7 for a metal's p."}, "notes": ["Our DFT code projects the states on free atoms' orbitals, made orthogonal by Löwdin's method, and our own script averages over energy, so counts and shares are approximate.", "A shell's centre is the mean energy of the middle 80% of its filled states, over all its element's atoms, and its marks are the means around their 10% and 90% points. Its count includes its share of the bonds, so a formally empty shell has one too.", "What a shell has below the lowest energy that is counted, as in the 2s bands of N, O and F, is left out, so its count can be short.", "Energies are from the valence-band top, and states are counted down to −12 eV. A shell may have gaps between its marks, so its centre is a mean and needn't be a level. Weight in a distant band can pull a mark far out, and the centre too.", "The shares of the highest filled and the lowest empty state are means over any states that are degenerate with them. Those within 0.3 eV can differ, since a flatter band nearby can outweigh that state.", "The rest of the states lies in shells that aren't named, such as most elements' outer s, or in no orbital, as between the atoms. Most metals' empty p shells aren't projected on, so their neighbours' counts and shares take in part of that weight.", "The empty d shells of Ra and Sr are projected on for the shares, and not for the counts.", "The d shells of Ra and Sr are wide enough to take in part of the neighbours' states, so their weight in the filled states can be too high.", "These states are calculated without spin–orbit coupling, which would split Os 5d.", "The remaining notes are on the crystal's structure and ground state.", "Nearly all the compounds of Ra from which the hull is built are copies of like elements' compounds, so a missing competing phase is likelier than usual."], "caution": "The crystal's structure or ground state is in some doubt; see the notes after the results.", "structure": {"cell": {"a": 4.46, "b": 5.478, "c": 7.281, "beta": 107.49}, "sites": [["Ra", "1a", 0, 0, 0], ["Sr", "2n", 0.3271, 0.5, 0.7067], ["Os", "1g", 0.5, 0, 0.5], ["O", "2m", 0.3874, 0, 0.7283], ["O", "2n", 0.1677, 0.5, 0.0065], ["O", "4o", 0.2111, 0.2413, 0.394]], "relaxed_in": "r²SCAN", "starting_structure": "a guess, made by putting other elements into another crystal's structure, with its cell estimated from like compounds, by learned potentials and a fit to DFT's volumes"}, "values": {"filled_shells": {"Os 5d": {"electrons_per_atom": 4.6, "centre_eV": -6.37, "lower_mark_eV": -6.7, "upper_mark_eV": -5.4}, "O 2p": {"electrons_per_atom": 4.8, "centre_eV": -2.96, "lower_mark_eV": -6.2, "upper_mark_eV": -0.8}}, "shares_within_0.3_eV_of_the_valence_band_top_percent": {"O 2p": 90, "Sr 4d": 5, "Os 5d": 1, "Ra 6d": 1, "the rest": 3}, "shares_within_0.3_eV_of_the_conduction_band_bottom_percent": {"Os 5d": 46, "O 2p": 45, "Sr 4d": 4, "Ra 6d": 2, "the rest": 3}, "shares_of_the_highest_filled_state_percent": {"O 2p": 94, "Sr 4d": 2, "the rest": 4}, "shares_of_the_lowest_empty_state_percent": {"Os 5d": 49, "O 2p": 39, "Sr 4d": 6, "Ra 6d": 4, "the rest": 2}}, "ground_state": {"method": "r²SCAN", "program": "our DFT code", "energy_above_hull_meV_per_atom": 3, "magnetic_order": "none"}, "notes_on_the_results": {"notes": ["The remaining notes are on the crystal's structure and ground state.", "In r²SCAN, a gap as narrow as this crystal's is often half the real one, or less."]}, "run_times": {"this_property": ["Our DFT code, r²SCAN single point with density of states, 2 runs (12 atoms, 210 k-points, 1,040-point k-mesh for the density of states): 35 to 41 s each on 16 vCPUs (Intel Xeon).", "Of these, the runs added for the analysis of the shells (methods run: r²SCAN) used 11 vCPU-minutes.", "Of these, the runs added for the analysis of the band edges (methods run: r²SCAN) used 9.3 vCPU-minutes.", "A calculation may also rest on runs that weren't added for it."]}}